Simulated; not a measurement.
{"title": "A molecule breaks one of a surface atom's bonds (the etchant: HF; the proton's relay: NH₃; the surface: amorphous Si₂N₂O with 1.7 NH₂, 3.4 OH and 3.4 NH per nm²; the site: 2; the bond: to *O (a back bond); the atom's end groups: F₃; the atom's bonds to the solid: 1; the earlier steps: 2 × HF)", "sort": "a molecule breaks one of a surface atom's bonds", "series": [{"series": "A molecule breaks one of a surface atom's bonds (the etchant: HF; the surface: amorphous Si₂N₂O with 1.7 NH₂, 3.4 OH and 3.4 NH per nm²; the site: 2; the bond: to *O (a back bond); the atom's end groups: F₃; the atom's bonds to the solid: 1; the earlier steps: 2 × HF)", "what_changes": "the proton's relay", "here": "NH₃"}, {"series": "A molecule breaks one of a surface atom's bonds (the etchant: HF; the proton's relay: NH₃; the atom's end groups: F₃; the atom's bonds to the solid: 1; the earlier steps: 2 × HF; the kind of bond: one to the solid)", "what_changes": "the surface and its site", "here": "amorphous Si₂N₂O with 1.7 NH₂, 3.4 OH and 3.4 NH per nm²; site 2; (*O)SiF₃; bond to *O (a back bond)"}, {"series": "A molecule breaks one of a surface atom's bonds (the etchant: HF; the proton's relay: NH₃; the surface: amorphous Si₂N₂O with 1.7 NH₂, 3.4 OH and 3.4 NH per nm²; the site: 2; the atom's end groups at first: F; the kind of bond: one to the solid; the earlier steps' gas: HF)", "what_changes": "the number of earlier steps on that atom, and where an atom has unlike bonds the one that breaks", "here": "2, (*O)SiF₃, bond to *O (a back bond)"}], "method": "The structures were to be converged with r²SCAN+rVV10 on a slab, in VASP 6.6.1, after any search for them with a learned potential.", "no_result": "An earlier step's product didn't relax, or didn't hold together, in DFT. ", "run_times": ["r²SCAN+rVV10 relaxation in VASP, with the learned potential PET-MAD choosing the steps (113 atoms): 473 s on 16 vCPUs (AMD EPYC).", "r²SCAN+rVV10 single point in VASP, after a rough start in RPBE, 3 runs (113 to 115 atoms): 223 to 973 s each on 32 vCPUs (AMD EPYC, Intel Xeon).", "search for the lowest product with the learned potential PET-MAD and D3(BJ) (115 atoms): 600 s on 16 vCPUs (AMD EPYC).", "r²SCAN+rVV10 relaxation in VASP, with the learned potential PET-MAD choosing the steps, 2 runs (113 to 115 atoms): 249 to 368 s each on 32 vCPUs (AMD EPYC).", "r²SCAN+rVV10 relaxation of a molecule in VASP, with the learned potential PET-MAD choosing the steps (2 atoms): 112 s on 8 vCPUs (AMD EPYC).", "r²SCAN+rVV10 single point of a molecule in VASP, after a rough start in RPBE (2 atoms): 94 s on 8 vCPUs (AMD EPYC)."]}